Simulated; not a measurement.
{"formula": "GdBiO4", "space_group": "P2_1/c", "property": "orbital make-up of the electronic states", "method": {"name": "r²SCAN, with Löwdin's projections of the states", "program": "our DFT code", "known_error": "In our tests on 61 crystals, our DFT code and VASP agreed within 0.05 eV on a centre and 1 point on a share nine times in ten, but another choice of orbitals often changes a share by 10 to 60% of itself, and typically moves a centre by 0.1 eV, or by 0.3 for an early metal's d and 0.7 for a metal's p."}, "notes": ["Our DFT code projects the states on free atoms' orbitals, made orthogonal by Löwdin's method, and our own script averages over energy, so counts and shares are approximate.", "A shell's centre is the mean energy of the middle 80% of its filled states, over all its element's atoms, and its marks are the means around their 10% and 90% points. Its count includes its share of the bonds, so a formally empty shell has one too.", "What a shell has below the lowest energy that is counted, as in the 2s bands of N, O and F, is left out, so its count can be short.", "r²SCAN puts Gd's filled 4f states about 3 eV too high, and its empty ones too low.", "Energies are from the valence-band top, and states are counted down to −12 eV, or −17 for Bi 6s. A shell may have gaps between its marks, so its centre is a mean and needn't be a level. Weight in a distant band can pull a mark far out, and the centre too.", "The shares of the highest filled and the lowest empty state are means over any states that are degenerate with them. Those within 0.3 eV can differ, since a flatter band nearby can outweigh that state.", "The rest of the states lies in shells that aren't named, such as most elements' outer s, or in no orbital, as between the atoms. Most metals' empty p shells aren't projected on, so their neighbours' counts and shares take in part of that weight.", "The d shell of Gd is wide enough to take in part of the neighbours' states, so its weight in the filled states can be too high.", "These states are calculated without spin–orbit coupling, which would split Bi 6p and Gd 4f.", "The remaining notes are on the crystal's structure and ground state.", "The gap in r²SCAN is typically 20 to 30% too narrow, by our tests.", "r²SCAN can choose the wrong magnetic order, or give one to a crystal that really has none."], "caution": "The crystal's structure or ground state is in some doubt; see the notes after the results.", "values": {"filled_shells": {"Gd 5d": {"electrons_per_atom": 1.1, "centre_eV": -2.15, "lower_mark_eV": -4.1, "upper_mark_eV": -0.7}, "Gd 4f": {"electrons_per_atom": 7.1, "centre_eV": -1.91, "lower_mark_eV": -2.3, "upper_mark_eV": -1.3}, "Bi 6s": {"electrons_per_atom": 1.0, "centre_eV": -8.56, "lower_mark_eV": -10.2, "upper_mark_eV": -6.3}, "Bi 6p": {"electrons_per_atom": 1.1, "centre_eV": -3.81, "lower_mark_eV": -5.0, "upper_mark_eV": -2.2}, "O 2p": {"electrons_per_atom": 4.9, "centre_eV": -1.74, "lower_mark_eV": -4.4, "upper_mark_eV": -0.4}}, "shares_within_0.3_eV_of_the_valence_band_top_percent": {"O 2p": 89, "Gd 4f": 7, "Gd 5d": 2, "the rest": 2}, "shares_within_0.3_eV_of_the_conduction_band_bottom_percent": {"O 2p": 57, "Bi 6s": 22, "Bi 6p": 2, "Gd 4f": 1, "Gd 5d": 1, "the rest": 17}, "shares_of_the_highest_filled_state_percent": {"O 2p": 84, "Gd 4f": 11, "Gd 5d": 3, "the rest": 2}, "shares_of_the_lowest_empty_state_percent": {"O 2p": 53, "Bi 6s": 22, "Bi 6p": 1, "Gd 4f": 1, "the rest": 22}}, "structure": {"cell": {"a": 7.776, "b": 5.505, "c": 7.778, "beta": 96.8}, "sites": [["Gd", "4e", 0.1356, 0.2311, 0.3881], ["Bi", "4e", 0.3392, 0.7276, 0.182], ["O", "4e", 0.1109, 0.5083, 0.1664], ["O", "4e", 0.1625, 0.0006, 0.115], ["O", "4e", 0.3301, 0.6007, 0.9272], ["O", "4e", 0.4214, 0.0987, 0.8188]], "relaxed_in": "r²SCAN", "starting_structure": "a guess, made by putting other elements into another crystal's structure, and relaxing or resizing it with learned potentials"}, "ground_state": {"method": "r²SCAN", "program": "our DFT code", "energy_above_hull_meV_per_atom": 0, "magnetic_order": "antiferromagnetic", "kind_of_order_is_decided_in_this_method": false}, "notes_on_the_results": {"notes": ["The remaining notes are on the crystal's structure and ground state.", "An estimate puts this formula's other structure higher. It rests on a stored DFT result in our DFT code's r²SCAN+rVV10, shifted by a fit to the scale of our DFT code's r²SCAN. Only the shift depends on a structure that a learned potential relaxed.", "The magnetic order is undecided, since the lowest states are too close to rank with confidence."]}, "run_times": {"this_property": ["Our DFT code, r²SCAN single point with density of states (24 atoms, 80 k-points, 490-point k-mesh for the density of states, spin-polarised): 3.6 min on 16 vCPUs (AMD EPYC)."]}}